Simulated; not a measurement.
{"series": "Adsorption of O2 on the H-ended close-packed faces of group IV", "what_changes": "the crystal", "about": "These values are gathered from the members' own records, and the series may have further members that aren't given here. A pair of members is compared in the methods that have both. The methods disagree on it if two put it in opposite orders, each by more than any stated margin, and it's otherwise too close to tell if one is within that margin. Signs are counted likewise. A percentage is null where the mean size is within the margin. Agreement between methods doesn't show that they're right.", "quantities": [{"quantity": "adsorption energy, in eV", "methods_and_checks": ["Plane-wave PAW DFT, with one adsorbate in a periodic slab's cell. A learned potential proposed the poses, r²SCAN+rVV10 relaxed the best, and the other functionals took its lowest structure, which they relaxed again on metals and left as it was elsewhere, so another form may be lower in them. Each value is for the lowest structure found in which the adsorbate stays whole, counted from the clean slab and the free adsorbate, and is negative for binding. A member that reacted in every start, or in effect in its lowest structure, is missing. Reactions weren't searched for and no barrier was calculated, so a member with no remark on a lower product may be only metastable too. Members can also differ in their cell, as each one's coverage shows, and unlike surfaces in their slab's thickness and in how fully they're ended."], "members": [{"member": "diamond(111), with one H on each top C atom", "note": "1.1 per nm²; no bond to the surface; its class is unchecked against measurements; its own record has a doubt", "r²SCAN+rVV10": -0.1, "rev-vdW-DF2": -0.1, "RPBE-D3": -0.11, "HSE06-D3": -0.08}, {"member": "4H-SiC(000-1), with one H on each top C atom", "note": "1.0 per nm²; no bond to the surface; the search also met a lower product of a reaction, at -0.27 eV in r²SCAN+rVV10; its class is unchecked against measurements; its own record has a doubt", "r²SCAN+rVV10": -0.1, "rev-vdW-DF2": -0.1, "RPBE-D3": -0.12, "HSE06-D3": -0.09}, {"member": "4H-SiC(0001), with one H on each top Si atom", "note": "1.0 per nm²; no bond to the surface; the search also met a lower product of a reaction, at -7.04 eV in r²SCAN+rVV10; its class is unchecked against measurements", "r²SCAN+rVV10": -0.08, "rev-vdW-DF2": -0.07, "RPBE-D3": -0.07, "HSE06-D3": -0.08, "ωB97M-V": -0.09}, {"member": "Ge(111), with one H on each top Ge atom", "note": "0.8 per nm²; no bond to the surface; the search also met a lower product of a reaction, at -1.56 eV in r²SCAN+rVV10; its class is unchecked against measurements", "r²SCAN+rVV10": -0.07, "rev-vdW-DF2": -0.07, "RPBE-D3": -0.07, "HSE06-D3": -0.08, "ωB97M-V": -0.08}], "agreement": {"margin": 0.05, "all methods": {"on_each_member's_sign": {"agree": 4, "disagree": 0}, "on_each_pair's_order": {"agree": 0, "disagree": 0, "too_close_to_tell": 6}}, "rev-vdW-DF2 against r²SCAN+rVV10": {"on_each_member's_sign": {"agree": 4, "disagree": 0}, "on_each_pair's_order": {"agree": 0, "disagree": 0, "too_close_to_tell": 6}, "mean_difference": 0.0025, "mean_absolute_difference_as_percent_of_the_mean_size": 2.9, "mean_absolute_difference_in_changes_between_members_as_percent_of_their_mean_size": null}, "RPBE-D3 against r²SCAN+rVV10": {"on_each_member's_sign": {"agree": 4, "disagree": 0}, "on_each_pair's_order": {"agree": 0, "disagree": 0, "too_close_to_tell": 6}, "mean_difference": -0.005, "mean_absolute_difference_as_percent_of_the_mean_size": 11.4, "mean_absolute_difference_in_changes_between_members_as_percent_of_their_mean_size": null}, "HSE06-D3 against r²SCAN+rVV10": {"on_each_member's_sign": {"agree": 4, "disagree": 0}, "on_each_pair's_order": {"agree": 0, "disagree": 0, "too_close_to_tell": 6}, "mean_difference": 0.005, "mean_absolute_difference_as_percent_of_the_mean_size": 11.4, "mean_absolute_difference_in_changes_between_members_as_percent_of_their_mean_size": null}, "ωB97M-V against r²SCAN+rVV10": {"on_each_member's_sign": {"agree": 2, "disagree": 0}, "on_each_pair's_order": {"agree": 0, "disagree": 0, "too_close_to_tell": 1}, "mean_difference": -0.01, "mean_absolute_difference_as_percent_of_the_mean_size": 13.3, "mean_absolute_difference_in_changes_between_members_as_percent_of_their_mean_size": null}}}]}